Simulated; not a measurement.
{"material": "P-31c Ti₆O(0001) on P-4m2 InGaSb₂(100) [zincblende (110)]", "family": "metals on semiconductors and insulators", "design": {"substrate": "InGaSb2", "film": "Ti6O", "fit": 1}, "method": "One abrupt interface between two stoichiometric slabs in vacuum, at 0 K, with the film strained to the substrate. Indices are on the axes of each space group's standard setting. Each crystal was relaxed beforehand in r²SCAN+rVV10 in VASP. The learned potential PET-MAD ranked its faces and endings, and with D3 chose the arrangement, and but for magnetic metals and some other magnets set the film's thinning and inner displacements and each slab's far face, which DFT holds as they are. r²SCAN+rVV10 in our DFT code (PAW, 480 eV, dipole correction) relaxed up to 6 Å on each side of the interface, and the same atoms of each slab alone, for up to three pairs of endings. The values are those of the pair with the highest work of separation less the cost of its two cuts, which is the potential's less what the bare slabs gain in DFT. Band edges are those of the unstrained bulk crystals in HSE06, plus any spin–orbit shift from r²SCAN in VASP, lined up by the atoms' potentials in each slab's middle, and followed to the interface along any field there.", "check_against_measurements": {"summary": "The barriers were compared with published measurements on 249 pairs, whatever face was measured and with a pair's two barriers related by its measured gap, and were 0.45 eV off for electrons and 0.53 for holes (root mean square), with the largest misses on wide gaps. Their differences between two substrates under one metal beat predicting none, though for electrons only narrowly without the gaps of over 5 eV, but those between two metals on one substrate didn't: they were 0.44 eV off against 0.38, though 70% of those measured at 0.2 eV or more had the right sign. The works were compared with those of 62 pairs, mostly from liquid drops on ceramics or glass and then raised by 28% (the median by which the solid metals' calculated surface energies exceed their liquids' measured surface tensions), and were 0.76 J/m² too high on average, most of all on nitrides, SiC and diamond, and their differences were worse than predicting none (1.04 against 0.54 J/m²). The dipole is unchecked. Where two metals' barriers were calculated to differ by 0.65 eV or more, the measured difference was typically a third of that, so a ranking of metals is the calculation's, and may not hold in real contacts. The 25 electron barriers that were calculated at 0.6 eV or less, with 1.5 eV or more for holes, were 0.5 eV too low on average. About a fifth of the library was added after this comparison: most of its magnets, ordered alloys and semimetals, every crystal of over 24 atoms, and those with Pr, Nd or a noble gas. Eleven electron barriers with those metals, seven of them Cr's, were then 0.77 eV off, or 0.43 without Cr on BN, which was 2.2 eV too low. Three more were stopped unfinished.", "properties": {"electron barrier": {"bar": "missed, with an error in a change of substrate of 0.63 eV, against a bar of 0.40 and 1.31 for predicting no change", "least_change_taken_as_resolved": "0.65 eV"}, "hole barrier": {"bar": "missed, with an error in a change of substrate of 0.80 eV, against a bar of 0.40 and 1.71 for predicting no change", "least_change_taken_as_resolved": "0.8 eV"}}, "failed": {"a barrier's change between two metals on one substrate": "an error of 0.44 eV, against a bar of 0.40 and 0.38 for predicting no change", "work of separation": "an error in a change of 1.04 J/m², against a bar of 0.45 and 0.54 for predicting no change"}}, "known_limit": "Against measurements of liquid metals on crystals with a gap, this method's works of separation did worse than predicting no change. They are those of ideal, clean faces, and can be many times the measured ones, above all on diamond, SiC and nitrides.", "warnings": ["Under this face, InGaSb₂'s ordered cell has planes with unlike shares of In and Ga, where a random alloy's are alike. So its bare levels and the values belong to this ordering and ending, and needn't be the alloy's.", "InGaSb₂ is a small ordered cell, which stands for a crystal whose mixed atoms are usually disordered. Its gap and band edges may differ from a random one's by a few tenths of an eV.", "Nothing tests how far the two crystals would react in time, or whether this interface could be grown. Other faces, endings or oxygen contents can give very different values."], "caution": "Some of these results are doubtful; see the notes after them.", "substrate": {"formula": "InGaSb2", "space_group": "P-4m2", "lattice_lengths_A": [4.445, 4.445, 6.388], "face": "(100)", "cells_in_the_ending": 1, "outer_planes_before_relaxing": "GaSb, InSb at 2.2 Å", "on_the_relaxed_bare_face": "each element's outermost atom lies at a depth of 0.0 Å for Sb, 0.9 Å for Ga and 2.4 Å for In", "hse06_gap_eV": 0.11, "r2scan_rvv10_gap_without_spin_orbit_coupling_eV": 0.06, "spin_orbit_coupling_included": true, "bare_ionisation_energy_eV": 4.59, "bare_electron_affinity_eV": 4.47}, "film": {"formula": "Ti6O", "space_group": "P-31c", "lattice_lengths_A": [5.097, 5.097, 9.437], "face": "(0001)", "cells_in_the_ending": 1, "outer_planes_before_relaxing": "Ti₃, Ti₃ at 2.2 Å", "on_the_relaxed_bare_face": "each element's outermost atom lies at a depth of 0.0 Å for Ti and 3.4 Å for O", "note": "The lattice lengths are the unstrained crystal's, and the bare levels the strained film's.", "bare_work_function_eV": 4.62}, "fit": "5 cells of Ti₆O(0001) on 4 of InGaSb₂(100), with [1-100] along [010], in 113.6 Å² and 185 atoms; the film is strained by +0.7% and +0.3% in the plane and −0.1% along its normal", "values": {"electron_barrier_eV": -0.23, "hole_barrier_eV": 0.34, "work_of_separation_J_per_m2": 2.45, "shortest_distance_across_A": 2.57, "interface_dipole_eV": 0.38}, "standard_errors": {"work_of_separation_J_per_m2": 0.04, "electron_barrier_eV": 0.23, "hole_barrier_eV": 0.23, "interface_dipole_eV": 0.25, "shortest_distance_across_A": 0.06}, "definitions": {"electron_barrier_eV": "The substrate's conduction edge less the Fermi level.", "hole_barrier_eV": "The Fermi level less the substrate's valence edge.", "work_of_separation_J_per_m2": "The energy to part the interface into two relaxed slabs, with the film still strained.", "shortest_distance_across_A": "The shortest distance between an atom of the substrate and one of the film.", "interface_dipole_eV": "How far joining raises the film's levels against the substrate's, from where a common vacuum level puts them.", "standard_errors": "Rough allowances for tied endings, a field in a slab, charge in r²SCAN's bands or a semimetal's gap on the k-mesh. They aren't statistical, and leave out the method's own error."}, "search": ["the learned potential PET-MAD, with D3's dispersion, relaxed 64 placings of 4 pairs of endings, and has a work of separation of 2.46 J/m² for this one", "InGaSb₂ ends, before relaxing and in one cell of its face, in GaSb, InSb at 2.2 Å", "Ti₆O ends, before relaxing and in one cell of its face, in Ti₃, Ti₃ at 2.2 Å", "InGaSb₂'s indices are on its ordered cell's axes, and its (100) is the (110) face of its parent zincblende"], "other_endings": ["in the same DFT with InGaSb₂ ending in InSb, GaSb at 2.2 Å, which ranks 0.09 J/m² behind: electron barrier −0.24 eV, hole barrier 0.36 eV, dipole +0.54 eV and work of separation 2.36 J/m², with a bare ionisation energy of 4.44 eV for InGaSb₂ and Ti–Sb nearest across (its joined cell's furthest atom, of In, moved 1.22 Å; less sure, for charge in r²SCAN's own bands, a negative barrier and a rearranged joined cell)", "in the same DFT with Ti₆O ending in O, Ti₃ at 1.2 Å, which ranks 1.19 J/m² behind: electron barrier −0.24 eV, hole barrier 0.35 eV, dipole −0.14 eV and work of separation 1.27 J/m², with a bare work function of 4.09 eV for Ti₆O and O–Ga nearest across (its joined cell's furthest atom, of Ga, moved 0.58 Å; less sure, for charge in r²SCAN's own bands and a negative barrier)", "another pair of endings ties with the first, in this ranking or in the potential's alone, so its values could have come first"], "bonding": "shortest distance across 2.57 Å (Ti–Ga, the film's atom first); contacts within 1.17 times their covalent radii and 0.7 Å of both atoms' shortest: Ti–Ga 11.4 per nm² at 2.57–3.24 Å, Ti–Sb 12.3 per nm² at 2.67–3.30 Å", "structure": {"cell_A": [[-8.889, 0.0, 0.0], [-4.445, -12.776, 0.0], [0.0, 0.0, 50.4]], "symbols": "In Sb Ga Sb In Sb Ga Sb In Sb Ga Sb In Sb Ga Sb In Sb Ga Sb In Sb Ga Sb In Sb Ga Sb In Sb Ga Sb In Sb Ga Sb In Sb Ga Sb In Sb Ga Sb In Sb Ga Sb In Sb Ga Sb In Sb Ga Sb In Sb Ga Sb In Sb Ga Sb In Sb Ga Sb In Sb Ga Sb In Sb Ga Sb In Sb Ga Sb O Ti Ti Ti Ti Ti Ti O Ti Ti Ti Ti Ti Ti O Ti Ti Ti Ti Ti Ti O Ti Ti Ti Ti Ti Ti O Ti Ti Ti Ti Ti Ti O Ti Ti Ti Ti Ti Ti O Ti Ti Ti Ti Ti Ti O Ti Ti Ti Ti Ti Ti O Ti Ti Ti Ti Ti Ti O Ti Ti Ti Ti Ti Ti O Ti Ti Ti Ti Ti Ti O Ti Ti Ti Ti Ti Ti O Ti Ti Ti Ti Ti Ti O Ti Ti Ti Ti Ti Ti O Ti Ti Ti Ti Ti Ti", "substrate_atoms": 80, "positions_from_the_learned_potential_A": [[-8.9, -6.84, 8.41], [-6.67, -1.93, 7.65], [-6.66, -3.14, 10.04], [-8.89, -4.64, 10.1], [-8.89, -6.39, 12.31], [-6.67, -1.71, 12.31], [-6.67, -3.19, 14.54], [-8.89, -4.68, 14.54], [-8.89, -6.39, 16.76], [-6.67, -1.71, 16.76], [-6.67, -3.19, 18.98], [-8.89, -4.68, 18.98], [-8.89, -6.39, 21.2], [-6.67, -1.71, 21.2], [-6.65, -3.24, 23.39], [-8.86, -4.74, 23.46], [-8.91, -6.42, 25.72], [-6.73, -1.7, 25.55], [-6.98, -2.73, 27.97], [-9.13, -4.66, 27.95], [-4.45, -6.84, 8.41], [-2.23, -1.93, 7.65], [-2.22, -3.14, 10.04], [-4.44, -4.64, 10.1], [-4.44, -6.39, 12.31], [-2.22, -1.71, 12.31], [-2.22, -3.19, 14.54], [-4.44, -4.68, 14.54], [-4.44, -6.39, 16.76], [-2.22, -1.71, 16.76], [-2.22, -3.19, 18.98], [-4.44, -4.68, 18.98], [-4.44, -6.39, 21.2], [-2.22, -1.71, 21.2], [-2.23, -3.34, 23.32], [-4.45, -4.76, 23.48], [-4.41, -6.34, 25.81], [-2.23, -1.76, 25.44], [-1.87, -1.78, 28.05], [-4.8, -4.53, 28.0], [-4.45, -0.45, 8.41], [-6.67, -8.32, 7.65], [-6.66, -9.53, 10.04], [-8.89, -11.02, 10.1], [-4.44, 0.0, 12.31], [-6.67, -8.1, 12.31], [-6.67, -9.58, 14.54], [-8.89, -11.07, 14.54], [-4.44, 0.0, 16.76], [-6.67, -8.1, 16.76], [-6.67, -9.58, 18.98], [-8.89, -11.07, 18.98], [-4.44, 0.0, 21.2], [-6.67, -8.1, 21.2], [-6.69, -9.55, 23.42], [-8.9, -11.03, 23.42], [-4.44, -0.07, 25.54], [-6.62, -8.09, 25.68], [-6.5, -9.37, 27.97], [-8.71, -11.27, 27.9], [-8.9, -0.45, 8.41], [-11.12, -8.32, 7.65], [-11.11, -9.53, 10.04], [-4.44, -11.02, 10.1], [0.0, 0.0, 12.31], [-11.11, -8.1, 12.31], [-11.11, -9.58, 14.54], [-4.44, -11.07, 14.54], [0.0, 0.0, 16.76], [-11.11, -8.1, 16.76], [-11.11, -9.58, 18.98], [-4.44, -11.07, 18.98], [0.0, 0.0, 21.2], [-11.11, -8.1, 21.2], [-11.08, -9.51, 23.45], [-4.43, -10.93, 23.34], [-0.06, -0.04, 25.31], [-11.13, -8.16, 25.8], [-10.83, -9.45, 28.12], [-4.75, -12.15, 28.04], [-4.08, -2.28, 42.75], [-5.51, -1.46, 41.75], [-2.66, -1.46, 41.74], [-4.08, -3.93, 41.74], [-4.1, -5.69, 39.52], [-7.04, -5.69, 39.52], [-5.57, -3.16, 39.53], [-5.57, -4.85, 38.31], [-4.11, -4.0, 37.08], [-7.02, -4.0, 37.08], [-5.58, -6.53, 37.07], [-5.57, -3.12, 34.81], [-2.64, -3.15, 34.82], [-4.07, -0.61, 34.82], [-4.11, -2.28, 33.59], [-5.55, -1.36, 32.35], [-2.64, -1.5, 32.37], [-4.11, -3.98, 32.4], [-4.04, -5.78, 30.28], [-7.02, -5.63, 30.04], [-5.57, -3.08, 30.22], [-12.97, -12.5, 42.75], [-5.51, -11.68, 41.75], [-11.55, -11.68, 41.74], [-8.53, -1.37, 41.74], [-8.55, -3.13, 39.52], [-2.59, -3.14, 39.52], [-1.12, -0.61, 39.53], [-1.12, -2.29, 38.31], [-8.55, -1.44, 37.08], [-2.58, -1.44, 37.08], [-10.02, -3.97, 37.07], [-1.11, -0.59, 34.82], [-7.07, -0.58, 34.83], [-4.08, -10.84, 34.83], [-12.97, -12.52, 33.6], [-5.52, -11.66, 32.39], [-11.53, -11.66, 32.39], [-8.46, -1.43, 32.41], [-8.55, -3.09, 30.15], [-2.65, -3.33, 30.05], [-1.16, -0.69, 30.28], [-4.08, -7.39, 42.75], [-5.51, -6.57, 41.75], [-2.66, -6.57, 41.74], [-4.08, -9.04, 41.74], [-4.1, -10.8, 39.52], [-7.04, -10.8, 39.52], [-5.57, -8.27, 39.53], [-5.57, -9.96, 38.31], [-4.11, -9.11, 37.08], [-7.02, -9.11, 37.08], [-5.58, -11.64, 37.07], [-5.56, -8.25, 34.84], [-11.52, -8.26, 34.85], [-4.11, -5.72, 34.86], [-4.11, -7.39, 33.64], [-5.58, -6.55, 32.4], [-2.63, -6.53, 32.49], [-4.09, -9.06, 32.42], [-4.03, -10.63, 30.12], [-6.89, -10.89, 30.05], [-5.61, -8.22, 30.21], [-8.53, -9.95, 42.75], [-9.96, -9.13, 41.75], [-7.1, -9.13, 41.74], [-8.53, -11.59, 41.74], [-4.1, -0.58, 39.52], [-7.04, -0.58, 39.52], [-10.01, -10.83, 39.53], [-10.01, -12.51, 38.31], [-8.55, -11.66, 37.08], [-11.47, -11.66, 37.08], [-5.58, -1.42, 37.07], [-9.98, -10.82, 34.81], [-7.06, -10.81, 34.82], [-8.51, -8.28, 34.82], [-8.51, -9.97, 33.59], [-9.98, -9.07, 32.43], [-7.06, -9.15, 32.36], [-8.45, -11.65, 32.34], [-4.04, -0.6, 30.07], [-7.13, -0.55, 30.06], [-10.05, -10.8, 30.25], [-8.53, -4.84, 42.75], [-9.96, -4.02, 41.75], [-7.1, -4.02, 41.74], [-8.53, -6.48, 41.74], [-8.55, -8.24, 39.52], [-11.48, -8.25, 39.52], [-10.01, -5.72, 39.53], [-10.01, -7.4, 38.31], [-8.55, -6.55, 37.08], [-2.58, -6.55, 37.08], [-10.02, -9.08, 37.07], [-9.98, -5.7, 34.82], [-7.08, -5.69, 34.82], [-8.53, -3.17, 34.82], [-8.54, -4.86, 33.57], [-9.99, -3.99, 32.36], [-7.08, -4.02, 32.38], [-8.48, -6.56, 32.32], [-8.51, -8.41, 30.07], [-11.47, -8.23, 30.31], [-10.03, -5.85, 30.24]], "relaxed_positions_A": [[-8.9, -6.84, 8.41], [-6.67, -1.93, 7.65], [-6.66, -3.14, 10.04], [-8.89, -4.64, 10.1], [-8.89, -6.39, 12.31], [-6.67, -1.71, 12.31], [-6.67, -3.19, 14.54], [-8.89, -4.68, 14.54], [-8.89, -6.39, 16.76], [-6.67, -1.71, 16.76], [-6.67, -3.19, 18.98], [-8.89, -4.68, 18.98], [-8.89, -6.39, 21.2], [-6.67, -1.71, 21.2], [-6.65, -3.25, 23.39], [-8.87, -4.74, 23.46], [-8.93, -6.39, 25.75], [-6.74, -1.7, 25.54], [-6.91, -2.74, 27.96], [-9.16, -4.6, 27.94], [-4.45, -6.84, 8.41], [-2.23, -1.93, 7.65], [-2.22, -3.14, 10.04], [-4.44, -4.64, 10.1], [-4.44, -6.39, 12.31], [-2.22, -1.71, 12.31], [-2.22, -3.19, 14.54], [-4.44, -4.68, 14.54], [-4.44, -6.39, 16.76], [-2.22, -1.71, 16.76], [-2.22, -3.19, 18.98], [-4.44, -4.68, 18.98], [-4.44, -6.39, 21.2], [-2.22, -1.71, 21.2], [-2.23, -3.34, 23.33], [-4.45, -4.77, 23.49], [-4.43, -6.35, 25.86], [-2.27, -1.75, 25.44], [-1.84, -1.75, 28.05], [-4.74, -4.5, 28.01], [-4.45, -0.45, 8.41], [-6.67, -8.32, 7.65], [-6.66, -9.53, 10.04], [-8.89, -11.02, 10.1], [-4.44, 0.0, 12.31], [-6.67, -8.1, 12.31], [-6.67, -9.58, 14.54], [-8.89, -11.07, 14.54], [-4.44, 0.0, 16.76], [-6.67, -8.1, 16.76], [-6.67, -9.58, 18.98], [-8.89, -11.07, 18.98], [-4.44, 0.0, 21.2], [-6.67, -8.1, 21.2], [-6.7, -9.52, 23.44], [-8.91, -11.02, 23.41], [-4.47, -0.06, 25.53], [-6.65, -8.06, 25.7], [-6.6, -9.33, 28.0], [-8.72, -11.32, 27.9], [-8.9, -0.45, 8.41], [-11.12, -8.32, 7.65], [-11.11, -9.53, 10.04], [-4.44, -11.02, 10.1], [0.0, 0.0, 12.31], [-11.11, -8.1, 12.31], [-11.11, -9.58, 14.54], [-4.44, -11.07, 14.54], [0.0, 0.0, 16.76], [-11.11, -8.1, 16.76], [-11.11, -9.58, 18.98], [-4.44, -11.07, 18.98], [0.0, 0.0, 21.2], [-11.11, -8.1, 21.2], [-11.1, -9.49, 23.47], [-4.45, -10.93, 23.35], [-0.08, -0.05, 25.32], [-11.12, -8.14, 25.79], [-10.72, -9.36, 28.12], [-4.72, -12.14, 28.06], [-4.08, -2.29, 42.76], [-5.51, -1.47, 41.76], [-2.65, -1.47, 41.75], [-4.08, -3.94, 41.75], [-4.1, -5.7, 39.53], [-7.03, -5.7, 39.53], [-5.56, -3.17, 39.54], [-5.56, -4.86, 38.32], [-4.1, -4.01, 37.09], [-7.02, -4.01, 37.09], [-5.57, -6.54, 37.09], [-5.57, -3.13, 34.83], [-2.64, -3.18, 34.83], [-4.07, -0.62, 34.84], [-4.12, -2.3, 33.6], [-5.54, -1.36, 32.35], [-2.65, -1.52, 32.37], [-4.08, -3.99, 32.39], [-4.05, -5.82, 30.29], [-7.01, -5.7, 30.07], [-5.57, -3.08, 30.24], [-12.97, -12.52, 42.76], [-5.51, -11.7, 41.76], [-11.54, -11.69, 41.75], [-8.52, -1.39, 41.75], [-8.54, -3.15, 39.53], [-2.58, -3.15, 39.53], [-1.12, -0.62, 39.54], [-1.12, -2.3, 38.32], [-8.55, -1.45, 37.09], [-2.57, -1.45, 37.09], [-10.01, -3.98, 37.09], [-1.1, -0.61, 34.83], [-7.07, -0.61, 34.85], [-4.08, -10.85, 34.85], [-12.97, -12.54, 33.62], [-5.5, -11.66, 32.38], [-11.54, -11.67, 32.37], [-8.44, -1.44, 32.4], [-8.55, -3.07, 30.14], [-2.61, -3.31, 30.07], [-1.16, -0.7, 30.3], [-4.08, -7.4, 42.76], [-5.51, -6.58, 41.76], [-2.65, -6.58, 41.75], [-4.08, -9.05, 41.75], [-4.1, -10.81, 39.53], [-7.03, -10.81, 39.53], [-5.56, -8.28, 39.54], [-5.56, -9.97, 38.32], [-4.1, -9.12, 37.09], [-7.02, -9.12, 37.09], [-5.57, -11.65, 37.09], [-5.56, -8.27, 34.86], [-11.52, -8.28, 34.87], [-4.1, -5.72, 34.88], [-4.1, -7.4, 33.66], [-5.57, -6.56, 32.41], [-2.63, -6.53, 32.49], [-4.08, -9.08, 32.43], [-4.03, -10.62, 30.14], [-6.86, -10.89, 30.07], [-5.6, -8.24, 30.25], [-8.52, -9.96, 42.76], [-9.95, -9.14, 41.76], [-7.1, -9.14, 41.75], [-8.52, -11.61, 41.75], [-4.1, -0.59, 39.53], [-7.03, -0.59, 39.53], [-10.01, -10.84, 39.54], [-10.01, -12.53, 38.32], [-8.55, -11.67, 37.09], [-11.46, -11.68, 37.09], [-5.57, -1.43, 37.09], [-9.98, -10.84, 34.83], [-7.07, -10.84, 34.84], [-8.51, -8.29, 34.85], [-8.52, -9.99, 33.61], [-9.96, -9.08, 32.43], [-7.06, -9.17, 32.37], [-8.45, -11.65, 32.32], [-4.06, -0.6, 30.08], [-7.08, -0.56, 30.08], [-10.07, -10.78, 30.26], [-8.52, -4.85, 42.76], [-9.95, -4.03, 41.76], [-7.1, -4.03, 41.75], [-8.52, -6.5, 41.75], [-8.54, -8.26, 39.53], [-11.47, -8.26, 39.53], [-10.01, -5.73, 39.54], [-10.01, -7.42, 38.32], [-8.55, -6.56, 37.09], [-2.57, -6.57, 37.09], [-10.01, -9.09, 37.09], [-9.98, -5.71, 34.84], [-7.08, -5.71, 34.84], [-8.53, -3.19, 34.84], [-8.53, -4.87, 33.6], [-9.99, -4.0, 32.35], [-7.08, -4.05, 32.34], [-8.47, -6.57, 32.34], [-8.51, -8.36, 30.13], [-11.48, -8.24, 30.34], [-10.03, -5.86, 30.25]], "largest_force_eV_per_A": 0.026}, "notes_on_the_results": {"warnings": ["r²SCAN inverts InGaSb₂'s bands, at least with spin–orbit coupling, so its shifts are those of its p and s levels at Γ, which were told apart once beforehand. Its edges are less sure for that.", "The Fermi level has reached r²SCAN's own conduction band, whose carriers hold it back, so the barriers are less sure. The edges are read just behind the relaxed atoms.", "A negative barrier's size isn't reliable, since the edges were corrected after the charge had settled, and the k-mesh misses the band's extremum. It means that there is little or no barrier, and that the other is about the gap.", "The joined cell has rearranged, moving an atom of Ga in InGaSb₂ by 1.5 Å, and another search could end elsewhere."]}, "run_times": ["structure search with the learned potential PET-MAD and D3 (185 atoms): 487 s on 16 vCPUs (AMD EPYC).", "r²SCAN+rVV10 potentials and edges of a bulk crystal in our DFT code (4 atoms): 4 s on 16 vCPUs (AMD EPYC).", "HSE06 band edges of a bulk crystal in our DFT code (4 atoms): 6 s on 16 vCPUs (AMD EPYC).", "r²SCAN+rVV10 relaxation of a slab in our DFT code, 7 runs (80 to 185 atoms): 86 to 1,087 s each on 16 vCPUs (AMD EPYC, Intel Xeon).", "r²SCAN+rVV10 single point of a slab in our DFT code, 3 runs (185 atoms): 392 to 811 s each on 60 vCPUs (AMD EPYC, Intel Xeon).", "r²SCAN+rVV10 single point of a slab in our DFT code, 4 runs (80 to 105 atoms): 136 to 430 s each on 16 vCPUs (AMD EPYC, Intel Xeon)."]}